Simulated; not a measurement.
{"formula": "KGa(CO3)2", "space_group": "R-3", "property": "Bader charges", "method": {"name": "r²SCAN, with Bader's analysis of the density", "program": "our DFT code", "known_error": "In our tests on over 100 crystals, our DFT code's and VASP's mean charges of an element differed by 0.01 e in the median, and by about 0.3 e at most, in perchlorates, where our DFT code's match a calculation with all the electrons."}, "notes": ["A Bader charge is not an oxidation state: in a salt it's usually smaller, and in an alloy it also counts how the atoms share the space.", "Our own script averages the atoms' charges, and gives any maximum of the density on a bond between two like atoms of a non-metal or metalloid to those atoms.", "The remaining notes are on the crystal's structure and ground state.", "The gap in r²SCAN is typically 20 to 30% too narrow, by our tests."], "structure": {"cell": {"a": 4.748, "c": 18.24}, "sites": [["K", "3a", 0, 0, 0], ["Ga", "3b", 0, 0, 0.5], ["C", "6c", 0, 0, 0.2268], ["O", "18f", 0.0419, 0.4238, 0.8958]], "relaxed_in": "r²SCAN", "starting_structure": "a guess, made by putting other elements into another crystal's structure, and relaxing or resizing it with learned potentials"}, "values": {"mean_charges_e": {"K": 0.89, "Ga": 2.11, "C": 2.39, "O": -1.3}, "mean_basin_volumes_Å3": {"K": 19.4, "Ga": 6.8, "C": 3.2, "O": 14.2}}, "ground_state": {"method": "r²SCAN", "program": "our DFT code", "energy_above_hull_meV_per_atom": 0, "magnetic_order": "none"}, "run_times": {"this_property": ["Our DFT code, r²SCAN single point with Bader charges (10 atoms, 320 k-points): 19 s on 4 vCPUs (Intel Xeon)."]}}